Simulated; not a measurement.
{"formula": "Mg3Ta6O11", "space_group": "P-3m1", "property": "Seebeck coefficient against doping and temperature", "of": {"carriers": "holes"}, "method": {"name": "Boltzmann equation at a constant relaxation time, on r²SCAN's bands with spin–orbit coupling", "program": "The DFT code and BoltzTraP2 26.3.1", "known_error": "In our tests on 18 doped crystals with gaps under 1 eV in r²SCAN, it missed 76 measured coefficients by 24 μV/K in the median, and nine in ten by under 100."}, "notes": ["BoltzTraP2 interpolated the bands from 117 k-points that symmetry leaves distinct, and misses further points near the edges by about 1 meV.", "Each mass is that of one parabolic band with as many holes and the same conductivity or Seebeck coefficient. Those are of the holes alone, and count the undoped crystal's own among them.", "The values without an axis are for grains of all orientations side by side.", "While one sign of carrier conducts, the coefficient depends on how the relaxation time changes with energy, and not on its length. The second set of values has scattering in proportion to the density of states, which in doped crystals missed measurements by more, nearly always falling short, and sometimes had the wrong sign.", "The highest power factor is sought among the dopings of 10¹⁷ to 10²¹ per cm³ that give the coefficient the carriers' own sign, and leave the Fermi level within 0.5 eV of the gap.", "Doping only moves the Fermi level in the static crystal's bands, which is crude at 10²¹ per cm³. Phonon drag and polarons are left out, and whether the crystal can be so doped or so heated isn't calculated.", "The remaining notes are on the crystal's structure and ground state.", "With spin–orbit coupling a gap in r²SCAN is usually too narrow, so it needn't be nearer the real one than the gap without."], "caution": "Some of these results are doubtful; see the notes after them.", "structure": {"cell": {"a": 6.043, "c": 7.466}, "sites": [["Mg", "1a", 0, 0, 0], ["Mg", "2d", "1/3", "2/3", 0.0744], ["Ta", "6i", 0.1532, 0.8468, 0.6519], ["O", "2d", "1/3", "2/3", 0.8091], ["O", "3f", 0.5, 0, 0.5], ["O", "6i", 0.1563, 0.8437, 0.1725]], "relaxed_in": "r²SCAN", "starting_structure": "a guess, made by putting other elements into another crystal's structure, and relaxing or resizing it with learned potentials"}, "values": {"net_doping_per_cm3": [1e+18, 1e+19, 1e+20, 1e+21], "seebeck_coefficient_microvolt_per_K": {"300 K": [552, 355, 173, 55], "600 K": [33, 397, 265, 108], "900 K": [-71, 13, 276, 149]}, "seebeck_coefficient_with_scattering_by_density_of_states_microvolt_per_K": {"300 K": [485, 289, 113, 28], "600 K": [216, 359, 195, 52], "900 K": [23, 90, 222, 80]}, "seebeck_coefficient_by_axis_microvolt_per_K": {"a": {"300 K": [557, 360, 179, 60], "600 K": [136, 421, 273, 113], "900 K": [8, 91, 295, 153]}, "c": {"300 K": [533, 336, 148, 4], "600 K": [-264, 276, 214, 51], "900 K": [-291, -242, 144, 98]}}, "conductivity_over_relaxation_time_1e18_per_ohm_m_s": {"300 K": [0.016, 0.16, 1.5, 11], "600 K": [0.06, 0.14, 1.3, 9.9], "900 K": [0.5, 0.5, 1.1, 8.7]}, "conductivity_over_relaxation_time_by_axis_1e18_per_ohm_m_s": {"a": {"300 K": [0.02, 0.2, 1.9, 15], "600 K": [0.067, 0.18, 1.6, 14], "900 K": [0.56, 0.58, 1.5, 12]}, "c": {"300 K": [0.0099, 0.097, 0.86, 2.9], "600 K": [0.047, 0.07, 0.55, 2.6], "900 K": [0.4, 0.35, 0.43, 2.2]}}, "undoped_seebeck_coefficient_microvolt_per_K": {"300 K": -128, "600 K": -96, "900 K": -80}, "undoped_seebeck_coefficient_with_scattering_by_density_of_states_microvolt_per_K": {"300 K": 395, "600 K": 122, "900 K": 15}, "undoped_seebeck_coefficient_by_axis_microvolt_per_K": {"a": {"300 K": 20, "600 K": 11, "900 K": -2}, "c": {"300 K": -468, "600 K": -360, "900 K": -296}}, "undoped_conductivity_over_relaxation_time_1e18_per_ohm_m_s": {"300 K": 0.00017, "600 K": 0.06, "900 K": 0.51}, "undoped_conductivity_over_relaxation_time_by_axis_1e18_per_ohm_m_s": {"a": {"300 K": 0.00017, "600 K": 0.064, "900 K": 0.56}, "c": {"300 K": 0.00015, "600 K": 0.052, "900 K": 0.4}}, "undoped_carriers_of_each_sign_per_cm3": {"300 K": 4700000000000000.0, "600 K": 2e+18, "900 K": 2e+19}, "fermi_level_below_the_valence_band_top_eV": {"300 K": [-0.1, -0.04, 0.03, 0.17], "600 K": [-0.22, -0.14, -0.02, 0.16], "900 K": [-0.22, -0.21, -0.1, 0.12]}, "conductivity_mass_in_electron_masses": {"300 K": [1.7, 1.7, 1.8, 2.6], "600 K": [2.2, 2.2, 2.2, 2.9], "900 K": [2.6, 2.7, 2.7, 3.2]}, "seebeck_mass_in_electron_masses": {"300 K": [1.6, 1.6, 1.6, 1.9], "600 K": [1.8, 1.8, 1.8, 2.0], "900 K": [1.9, 1.9, 1.9, 2.0]}, "highest_power_factor_over_relaxation_time_1e10_W_per_m_K2_s": {"300 K": 4.8, "600 K": 12, "900 K": 19}, "doping_at_that_power_factor_per_cm3": {"300 K": 2e+20, "600 K": 5e+20, "900 K": 9e+20}, "seebeck_coefficient_at_that_power_factor_microvolt_per_K": {"300 K": 136, "600 K": 146, "900 K": 154}, "gap_of_these_bands_eV": 0.51}, "ground_state": {"method": "r²SCAN", "program": "dft", "energy_above_hull_meV_per_atom": 6, "magnetic_order": "none"}, "notes_on_the_results": {"notes": ["The undoped crystal's own electrons and holes change the coefficient by 10 μV/K or more up to 10¹⁹ per cm³ at 600 K and up to 10²⁰ at 900 K, and the second set's often at heavier doping and lower temperature too. Those values, of which some even have their sign reversed, hang on the gap, and on giving electrons and holes the same relaxation time. r²SCAN usually makes a gap too narrow. HSE06 gives these bands a gap of 1.17 eV.", "The bands have a gap of 0.51 eV, against a gap of 0.67 eV without spin–orbit coupling.", "Within 0.3 eV of their top, the valence bands have maxima at Γ (one valley) and at Γ (one valley, 0.28 eV lower).", "The undoped values hang on the gap, and the coefficient above all on the assumption that electrons and holes have the same relaxation time. At 300, 600 and 900 K the two sets disagree even in its sign, so the bands alone don't settle it. At 300 K they hold only for a perfect crystal, since a real one's defects can outnumber so few carriers.", "The remaining notes are on the crystal's structure and ground state.", "At its size, the gap in r²SCAN is typically 20 to 40% too narrow, by our tests, and can be under half the real one."]}, "run_times": {"this_property": ["r²SCAN+SOC single point with band energies, 3 runs (20 atoms, 100 k-points): from 17 s (bands at 24 k-points) to 43 s (bands at 107 k-points) on 16 vCPUs (AMD EPYC), summing to 82 s.", "BoltzTraP2, band interpolation and Boltzmann transport (20 atoms, 5 bands, 117 irreducible k-points): 4 s on 4 vCPUs (AMD EPYC).", "BoltzTraP2, band interpolation and search for valleys (20 atoms, 5 bands, 117 irreducible k-points): 2 s on 4 vCPUs (AMD EPYC).", "Together these used 22 vCPU-minutes."]}}